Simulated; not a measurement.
{"material": "amorphous Al₇₃Si₂₀Ti₇ oxide", "family": "silicate, aluminate and oxynitride glasses", "design": {"Al": 73, "Mg": 0, "Sr": 0, "La": 0, "Y": 0, "Sc": 0, "Ta": 0, "Ti": 7, "nitrogen": 0}, "nominal_atomic_percent": {"Al": 27.7, "Si": 7.59, "Ti": 2.66, "O": 62.05}, "method": "One small cell of this glass, which a learned potential quenched from the melt. r²SCAN in the DFT code relaxed the atoms without spin, in a cell whose volume the potential had set, and HSE06 was run on the result. A gap lies between a cell's highest filled and lowest empty levels at Γ, so tail and defect states count. The formation energy is from the elements' crystals and O₂ and N₂ molecules, with no correction. The quench is many orders of magnitude faster than any real melt's, and the glass has no hydrogen or pores, so a deposited film may be denser or lighter. This composition may crystallise or unmix when it is really melted.", "check_against_measurements": "None of these values has been checked against measurements.", "atoms_in_the_cell": {"Al": 22, "O": 49, "Si": 6, "Ti": 2}, "shows_crystalline_order": false, "formation_energy_ev_per_atom": -3.071, "r2scan_gap_ev": 3.282, "hse06_gap_ev": 4.724, "relaxation": {"converged": true, "steps": 12, "energy_change_ev": -0.137, "largest_force_left_ev_per_angstrom": 0.02}, "structure_from_the_learned_potential": {"cubic_cell_side_angstrom": 9.862, "positions_angstrom": {"Al": [[4.491, 3.041, 5.017], [9.071, 2.49, 4.344], [6.869, 3.806, 5.837], [0.473, 1.08, 6.795], [0.23, 2.949, 1.194], [8.778, 0.605, 9.542], [8.122, 7.093, 2.891], [2.74, 3.179, 2.955], [3.044, 7.148, 7.629], [2.388, 4.073, 6.359], [8.004, 4.405, 2.79], [7.798, 7.82, 9.669], [3.911, 0.684, 3.422], [6.148, 9.299, 1.652], [1.125, 7.97, 9.382], [0.984, 5.661, 1.612], [5.391, 1.049, 9.537], [3.573, 8.327, 0.895], [1.243, 0.297, 1.879], [5.818, 8.397, 7.229], [4.705, 6.169, 5.867], [6.376, 0.594, 4.873]], "O": [[1.384, 7.788, 7.592], [2.326, 1.453, 2.624], [2.13, 0.733, 7.275], [4.601, 4.886, 1.883], [4.231, 7.873, 6.571], [1.638, 3.977, 1.756], [5.363, 4.601, 5.334], [0.728, 6.253, 9.805], [8.029, 3.937, 4.552], [2.213, 6.675, 2.319], [1.884, 8.993, 0.765], [9.302, 8.706, 9.449], [5.003, 7.538, 1.75], [5.705, 0.124, 3.256], [3.141, 8.905, 3.143], [0.255, 9.481, 3.098], [4.966, 2.648, 0.228], [6.637, 9.172, 5.954], [6.125, 2.246, 5.469], [3.645, 2.805, 6.686], [7.07, 0.644, 0.386], [4.002, 0.747, 5.268], [4.758, 0.645, 7.902], [4.608, 9.788, 0.817], [4.372, 2.499, 3.328], [0.042, 9.418, 5.831], [3.234, 5.602, 6.762], [6.722, 6.016, 3.158], [0.429, 2.244, 5.491], [2.702, 3.886, 4.601], [7.562, 8.13, 1.593], [9.346, 6.142, 6.791], [8.16, 0.874, 4.316], [8.633, 7.883, 4.362], [6.958, 3.892, 1.521], [0.165, 1.248, 0.82], [7.955, 6.177, 9.055], [9.219, 3.023, 2.69], [6.129, 6.448, 7.048], [6.401, 8.402, 8.857], [3.189, 7.409, 9.315], [1.124, 4.2, 7.54], [7.409, 4.213, 7.442], [9.407, 3.878, 9.786], [1.725, 7.232, 4.876], [9.154, 1.239, 8.015], [4.216, 6.599, 4.027], [5.627, 5.043, 9.326], [9.216, 5.773, 2.426]], "Si": [[2.742, 7.422, 3.642], [5.166, 6.204, 2.662], [9.17, 9.437, 4.362], [6.729, 5.465, 8.226], [5.56, 4.024, 0.768], [3.608, 1.138, 6.835]], "Ti": [[9.728, 5.051, 8.476], [0.334, 7.475, 6.071]]}}, "structure_relaxed_by_dft": {"cubic_cell_side_angstrom": 9.862, "positions_angstrom": {"Al": [[4.497, 2.98, 5.082], [9.101, 2.498, 4.337], [6.895, 3.799, 5.884], [0.458, 1.081, 6.782], [0.29, 2.944, 1.204], [8.866, 0.641, 9.534], [8.027, 7.081, 2.864], [2.879, 3.219, 2.915], [2.985, 7.173, 7.511], [2.348, 4.068, 6.334], [7.972, 4.364, 2.776], [7.781, 7.882, 9.656], [3.914, 0.681, 3.489], [6.31, 9.557, 1.693], [1.179, 7.964, 9.385], [0.938, 5.652, 1.615], [5.457, 0.994, 9.459], [3.688, 8.311, 0.753], [1.34, 0.301, 1.878], [5.805, 8.399, 7.202], [4.696, 6.128, 5.88], [6.434, 0.612, 4.923]], "O": [[1.324, 7.81, 7.569], [2.425, 1.475, 2.592], [2.096, 0.733, 7.308], [4.543, 4.713, 1.917], [4.228, 7.868, 6.495], [1.654, 3.988, 1.772], [5.38, 4.57, 5.385], [0.726, 6.258, 9.801], [8.02, 3.915, 4.553], [2.091, 6.681, 2.388], [1.987, 8.973, 0.782], [9.333, 8.728, 9.499], [4.834, 7.336, 1.673], [5.739, 0.152, 3.307], [3.135, 8.907, 3.308], [0.284, 9.577, 3.089], [4.977, 2.575, 0.179], [6.662, 9.154, 5.95], [6.157, 2.227, 5.585], [3.609, 2.83, 6.759], [7.163, 0.735, 0.399], [3.981, 0.854, 5.307], [4.735, 0.615, 7.882], [4.749, 9.745, 0.814], [4.461, 2.473, 3.374], [9.86, 9.428, 5.815], [3.212, 5.591, 6.742], [6.642, 5.975, 3.113], [0.453, 2.27, 5.499], [2.754, 3.847, 4.596], [7.482, 8.176, 1.592], [9.24, 6.22, 6.761], [8.174, 0.894, 4.301], [8.623, 7.915, 4.28], [6.946, 3.827, 1.506], [0.285, 1.26, 0.784], [7.918, 6.211, 9.106], [9.226, 3.014, 2.674], [6.073, 6.451, 7.113], [6.427, 8.523, 8.812], [3.165, 7.448, 9.194], [1.042, 4.26, 7.494], [7.449, 4.249, 7.492], [9.451, 3.886, 9.8], [1.7, 7.154, 4.922], [9.12, 1.258, 7.981], [4.161, 6.51, 4.032], [5.615, 5.006, 9.356], [9.134, 5.766, 2.39]], "Si": [[2.708, 7.407, 3.68], [5.063, 6.102, 2.643], [9.182, 9.452, 4.325], [6.711, 5.48, 8.268], [5.548, 3.947, 0.754], [3.567, 1.166, 6.876]], "Ti": [[9.666, 5.046, 8.476], [0.274, 7.486, 6.051]]}}, "run_times": ["a learned potential's quench at 7 K/ps in LAMMPS, 4 melts to a run, 4 runs (398 to 403 atoms): 3,760 to 4,014 s each on 4 vCPUs (AMD EPYC, Intel Xeon).", "a learned potential's quench of 6 small cells in LAMMPS (79 atoms): 216 s on 4 vCPUs (Intel Xeon).", "r²SCAN relaxation, 6 runs (79 atoms): 18 to 37 s each on 16 vCPUs (AMD EPYC).", "r²SCAN single point, 6 runs (79 atoms): 6 to 11 s each on 16 vCPUs (AMD EPYC, Intel Xeon).", "HSE06 single point, 6 runs (79 atoms): 13 to 31 s each on 16 vCPUs (AMD EPYC, Intel Xeon)."]}